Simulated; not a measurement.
{"series": "Diffusion of Al in place of Si, with one Si vacancy, along grain boundaries of CoSi2 (fluorite)", "what_changes": "the boundary", "about": "These values are gathered from the members' own records, and the series may have further members that aren't given here. A pair of members is compared in the methods that have both. The methods disagree on it if two put it in opposite orders, each by more than any stated margin, and it's otherwise too close to tell if one is within that margin. Signs are counted likewise. A percentage is null where the mean size is within the margin. Agreement between methods doesn't show that they're right.", "quantities": [{"quantity": "migration barrier in the easiest direction, in eV", "methods_and_checks": ["r²SCAN forms and saddles in the DFT code, from a learned potential's search, with the other methods as single points on those structures, scaled to their own lattices. They're at 0 K, with one defect in a small periodic cell. Each migration barrier counts from the lowest state in its own cell, so a boundary that binds the mover can have a higher one than the crystal and still carry more. A migration barrier leaves out the cost of forming the defect. Antisites weren't sought beside a guest, while one of the host's own defects stands for any small group that was found with that atom less or more. Too few measurements could be compared to pass or fail our migration barriers in conducting compounds. The mean error of r²SCAN was 1.56 eV for 3 loosely measured activation energies of guests in films of TiN (205% of their size, with all of ours too high). Such measurements disagree widely, and a film may have open gaps between its grains. "], "members": [{"member": "Σ3 (112)[1-10] symmetric tilt boundary", "r²SCAN": 1.68, "PBEsol": 1.61, "RPBE": 1.44}, {"member": "Σ11 (113)[1-10] symmetric tilt boundary", "note": "For Al in place of Si, with one Si vacancy, at the boundary: its highest hop along [1-10] moves 4 atoms at once, by 7.7 Å in all, in a cell only 8.4 Å wide, so its barrier may depend on that width. At the boundary a lone Si vacancy's lowest form has antisites in r²SCAN. Those weren't sought systematically beside the guest, so the pair may be only metastable, and its values don't compare with that vacancy's.", "r²SCAN": 2.39, "PBEsol": 2.26, "RPBE": 2.11}, {"member": "Σ5 (310)[001] symmetric tilt boundary", "note": "At the boundary a lone Si vacancy's lowest form has antisites in r²SCAN. Those weren't sought systematically beside the guest, so the pair may be only metastable, and its values don't compare with that vacancy's.", "r²SCAN": 2.39, "PBEsol": 2.16, "RPBE": 2.08}], "agreement": {"margin": 0.05, "all methods": {"on_each_member's_sign": {"agree": 3, "disagree": 0}, "on_each_pair's_order": {"agree": 2, "disagree": 0, "too_close_to_tell": 1}}, "PBEsol against r²SCAN": {"on_each_member's_sign": {"agree": 3, "disagree": 0}, "on_each_pair's_order": {"agree": 2, "disagree": 0, "too_close_to_tell": 1}, "mean_difference": -0.143, "mean_absolute_difference_as_percent_of_the_mean_size": 6.7, "mean_absolute_difference_in_changes_between_members_as_percent_of_their_mean_size": 22.5}, "RPBE against r²SCAN": {"on_each_member's_sign": {"agree": 3, "disagree": 0}, "on_each_pair's_order": {"agree": 2, "disagree": 0, "too_close_to_tell": 1}, "mean_difference": -0.277, "mean_absolute_difference_as_percent_of_the_mean_size": 12.8, "mean_absolute_difference_in_changes_between_members_as_percent_of_their_mean_size": 9.9}}}, {"quantity": "segregation energy of the lowest state, in eV (negative where it's bound)", "methods_and_checks": ["r²SCAN forms and saddles in the DFT code, from a learned potential's search, with the other methods as single points on those structures, scaled to their own lattices. They're at 0 K, with one defect in a small periodic cell. Each migration barrier counts from the lowest state in its own cell, so a boundary that binds the mover can have a higher one than the crystal and still carry more. A migration barrier leaves out the cost of forming the defect. Antisites weren't sought beside a guest, while one of the host's own defects stands for any small group that was found with that atom less or more. Too few measurements could be compared to pass or fail our migration barriers in conducting compounds. The mean error of r²SCAN was 1.56 eV for 3 loosely measured activation energies of guests in films of TiN (205% of their size, with all of ours too high). Such measurements disagree widely, and a film may have open gaps between its grains. "], "members": [{"member": "Σ3 (112)[1-10] symmetric tilt boundary", "note": "For Al in place of Si, with one Si vacancy, in the perfect crystal: the final single point at its highest point in any direction is magnetic, which lowers it by 0.07 eV in r²SCAN, and it wasn't relaxed in that state.", "r²SCAN": -1.35, "PBEsol": -1.33, "RPBE": -1.11}, {"member": "Σ11 (113)[1-10] symmetric tilt boundary", "note": "For Al in place of Si, with one Si vacancy, at the boundary: its highest hop along [1-10] moves 4 atoms at once, by 7.7 Å in all, in a cell only 8.4 Å wide, so its barrier may depend on that width. For Al in place of Si, with one Si vacancy, in the perfect crystal: the final single point at its highest point in any direction is magnetic, which lowers it by 0.07 eV in r²SCAN, and it wasn't relaxed in that state. At the boundary a lone Si vacancy's lowest form has antisites in r²SCAN. Those weren't sought systematically beside the guest, so the pair may be only metastable, and its values don't compare with that vacancy's.", "r²SCAN": -2.4, "PBEsol": -2.42, "RPBE": -1.99}, {"member": "Σ5 (310)[001] symmetric tilt boundary", "note": "For Al in place of Si, with one Si vacancy, in the perfect crystal: the final single point at its highest point in any direction is magnetic, which lowers it by 0.07 eV in r²SCAN, and it wasn't relaxed in that state. At the boundary a lone Si vacancy's lowest form has antisites in r²SCAN. Those weren't sought systematically beside the guest, so the pair may be only metastable, and its values don't compare with that vacancy's.", "r²SCAN": -2.14, "PBEsol": -1.99, "RPBE": -1.75}], "agreement": {"margin": 0.05, "all methods": {"on_each_member's_sign": {"agree": 3, "disagree": 0}, "on_each_pair's_order": {"agree": 3, "disagree": 0}}, "PBEsol against r²SCAN": {"on_each_member's_sign": {"agree": 3, "disagree": 0}, "on_each_pair's_order": {"agree": 3, "disagree": 0}, "mean_difference": 0.05, "mean_absolute_difference_as_percent_of_the_mean_size": 3.2, "mean_absolute_difference_in_changes_between_members_as_percent_of_their_mean_size": 16.2}, "RPBE against r²SCAN": {"on_each_member's_sign": {"agree": 3, "disagree": 0}, "on_each_pair's_order": {"agree": 3, "disagree": 0}, "mean_difference": 0.347, "mean_absolute_difference_as_percent_of_the_mean_size": 17.7, "mean_absolute_difference_in_changes_between_members_as_percent_of_their_mean_size": 16.2}}}, {"quantity": "migration barrier in the easiest direction less the perfect crystal's, in eV", "methods_and_checks": ["r²SCAN forms and saddles in the DFT code, from a learned potential's search, with the other methods as single points on those structures, scaled to their own lattices. They're at 0 K, with one defect in a small periodic cell. Each migration barrier counts from the lowest state in its own cell, so a boundary that binds the mover can have a higher one than the crystal and still carry more. A migration barrier leaves out the cost of forming the defect. Antisites weren't sought beside a guest, while one of the host's own defects stands for any small group that was found with that atom less or more. Too few measurements could be compared to pass or fail our migration barriers in conducting compounds. The mean error of r²SCAN was 1.56 eV for 3 loosely measured activation energies of guests in films of TiN (205% of their size, with all of ours too high). Such measurements disagree widely, and a film may have open gaps between its grains. "], "members": [{"member": "Σ3 (112)[1-10] symmetric tilt boundary", "note": "For Al in place of Si, with one Si vacancy, in the perfect crystal: the final single point at its highest point in any direction is magnetic, which lowers it by 0.07 eV in r²SCAN, and it wasn't relaxed in that state.", "r²SCAN": -0.1, "PBEsol": -0.12, "RPBE": -0.18}, {"member": "Σ11 (113)[1-10] symmetric tilt boundary", "note": "For Al in place of Si, with one Si vacancy, at the boundary: its highest hop along [1-10] moves 4 atoms at once, by 7.7 Å in all, in a cell only 8.4 Å wide, so its barrier may depend on that width. For Al in place of Si, with one Si vacancy, in the perfect crystal: the final single point at its highest point in any direction is magnetic, which lowers it by 0.07 eV in r²SCAN, and it wasn't relaxed in that state. At the boundary a lone Si vacancy's lowest form has antisites in r²SCAN. Those weren't sought systematically beside the guest, so the pair may be only metastable, and its values don't compare with that vacancy's.", "r²SCAN": 0.61, "PBEsol": 0.52, "RPBE": 0.48}, {"member": "Σ5 (310)[001] symmetric tilt boundary", "note": "For Al in place of Si, with one Si vacancy, in the perfect crystal: the final single point at its highest point in any direction is magnetic, which lowers it by 0.07 eV in r²SCAN, and it wasn't relaxed in that state. At the boundary a lone Si vacancy's lowest form has antisites in r²SCAN. Those weren't sought systematically beside the guest, so the pair may be only metastable, and its values don't compare with that vacancy's.", "r²SCAN": 0.61, "PBEsol": 0.42, "RPBE": 0.46}], "agreement": {"margin": 0.05, "all methods": {"on_each_member's_sign": {"agree": 3, "disagree": 0}, "on_each_pair's_order": {"agree": 2, "disagree": 0, "too_close_to_tell": 1}}, "PBEsol against r²SCAN": {"on_each_member's_sign": {"agree": 3, "disagree": 0}, "on_each_pair's_order": {"agree": 2, "disagree": 0, "too_close_to_tell": 1}, "mean_difference": -0.1, "mean_absolute_difference_as_percent_of_the_mean_size": 22.7, "mean_absolute_difference_in_changes_between_members_as_percent_of_their_mean_size": 23.9}, "RPBE against r²SCAN": {"on_each_member's_sign": {"agree": 3, "disagree": 0}, "on_each_pair's_order": {"agree": 2, "disagree": 0, "too_close_to_tell": 1}, "mean_difference": -0.12, "mean_absolute_difference_as_percent_of_the_mean_size": 27.3, "mean_absolute_difference_in_changes_between_members_as_percent_of_their_mean_size": 9.9}}}, {"quantity": "activation energy of that mover's dilute flux in the easiest direction less the perfect crystal's, in eV (with the segregation energy counted)", "methods_and_checks": ["r²SCAN forms and saddles in the DFT code, from a learned potential's search, with the other methods as single points on those structures, scaled to their own lattices. They're at 0 K, with one defect in a small periodic cell. Each migration barrier counts from the lowest state in its own cell, so a boundary that binds the mover can have a higher one than the crystal and still carry more. A migration barrier leaves out the cost of forming the defect. Antisites weren't sought beside a guest, while one of the host's own defects stands for any small group that was found with that atom less or more. Too few measurements could be compared to pass or fail our migration barriers in conducting compounds. The mean error of r²SCAN was 1.56 eV for 3 loosely measured activation energies of guests in films of TiN (205% of their size, with all of ours too high). Such measurements disagree widely, and a film may have open gaps between its grains. "], "members": [{"member": "Σ3 (112)[1-10] symmetric tilt boundary", "note": "For Al in place of Si, with one Si vacancy, in the perfect crystal: the final single point at its highest point in any direction is magnetic, which lowers it by 0.07 eV in r²SCAN, and it wasn't relaxed in that state.", "r²SCAN": -1.45, "PBEsol": -1.45, "RPBE": -1.29}, {"member": "Σ11 (113)[1-10] symmetric tilt boundary", "note": "For Al in place of Si, with one Si vacancy, at the boundary: its highest hop along [1-10] moves 4 atoms at once, by 7.7 Å in all, in a cell only 8.4 Å wide, so its barrier may depend on that width. For Al in place of Si, with one Si vacancy, in the perfect crystal: the final single point at its highest point in any direction is magnetic, which lowers it by 0.07 eV in r²SCAN, and it wasn't relaxed in that state. At the boundary a lone Si vacancy's lowest form has antisites in r²SCAN. Those weren't sought systematically beside the guest, so the pair may be only metastable, and its values don't compare with that vacancy's.", "r²SCAN": -1.79, "PBEsol": -1.9, "RPBE": -1.5}, {"member": "Σ5 (310)[001] symmetric tilt boundary", "note": "For Al in place of Si, with one Si vacancy, in the perfect crystal: the final single point at its highest point in any direction is magnetic, which lowers it by 0.07 eV in r²SCAN, and it wasn't relaxed in that state. At the boundary a lone Si vacancy's lowest form has antisites in r²SCAN. Those weren't sought systematically beside the guest, so the pair may be only metastable, and its values don't compare with that vacancy's.", "r²SCAN": -1.53, "PBEsol": -1.56, "RPBE": -1.29}], "agreement": {"margin": 0.05, "all methods": {"on_each_member's_sign": {"agree": 3, "disagree": 0}, "on_each_pair's_order": {"agree": 2, "disagree": 0, "too_close_to_tell": 1}}, "PBEsol against r²SCAN": {"on_each_member's_sign": {"agree": 3, "disagree": 0}, "on_each_pair's_order": {"agree": 3, "disagree": 0}, "mean_difference": -0.0467, "mean_absolute_difference_as_percent_of_the_mean_size": 2.9, "mean_absolute_difference_in_changes_between_members_as_percent_of_their_mean_size": 32.4}, "RPBE against r²SCAN": {"on_each_member's_sign": {"agree": 3, "disagree": 0}, "on_each_pair's_order": {"agree": 2, "disagree": 0, "too_close_to_tell": 1}, "mean_difference": 0.23, "mean_absolute_difference_as_percent_of_the_mean_size": 14.5, "mean_absolute_difference_in_changes_between_members_as_percent_of_their_mean_size": 38.2}}}]}